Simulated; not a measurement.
{"formula": "Eu3GdAl8", "space_group": "R3m", "property": "orbital make-up of the electronic states", "method": {"name": "r²SCAN, with Löwdin's projections of the states", "program": "our DFT code", "known_error": "In our tests on 61 crystals, our DFT code and VASP agreed within 0.05 eV on a centre and 1 point on a share nine times in ten, but another choice of orbitals often changes a share by 10 to 60% of itself, and typically moves a centre by 0.1 eV, or by 0.3 for an early metal's d and 0.7 for a metal's p."}, "notes": ["Our DFT code projects the states on free atoms' orbitals, made orthogonal by Löwdin's method, and our own script averages over energy, so counts and shares are approximate.", "A shell's centre is the mean energy of the middle 80% of its filled states, over all its element's atoms, and its marks are the means around their 10% and 90% points. Its count includes its share of the bonds, so a formally empty shell has one too.", "r²SCAN puts Gd's filled 4f states about 3 eV too high, and its empty ones too low.", "Energies are from the Fermi level, and states are counted down to −12 eV, or −17 for Eu 5d, Gd 5d and Al 3p. A shell may have gaps between its marks, so its centre is a mean and needn't be a level. Weight in a distant band can pull a mark far out, and the centre too.", "Densities of states are of both spins, and are converged to about 5%, except beside narrow peaks and in dips. Those at the Fermi level are averaged over about 0.1 eV, so beside a steep edge they take in its tail.", "The rest of the states lies in shells that aren't named, such as most elements' outer s, or in no orbital, as between the atoms. Most metals' empty p shells aren't projected on, so their neighbours' counts and shares take in part of that weight.", "The d shells of Eu and Gd are wide enough to take in part of the neighbours' states, so their weight in the filled states and at the Fermi level can be too high.", "These states are calculated without spin–orbit coupling, which would split Eu 4f and Gd 4f.", "The remaining notes are on the crystal's structure and ground state.", "r²SCAN puts Eu's filled 4f levels too high, which narrows the gap of a compound of divalent Eu or closes it, and its volume can be 5% too small.", "r²SCAN can choose the wrong magnetic order in a metal."], "structure": {"cell": {"a": 5.662, "c": 27.63}, "sites": [["Eu", "3a", 0, 0, 0], ["Eu", "3a", 0, 0, 0.124], ["Eu", "3a", 0, 0, 0.4982], ["Gd", "3a", 0, 0, 0.6237], ["Al", "3a", 0, 0, 0.3116], ["Al", "3a", 0, 0, 0.8112], ["Al", "9b", 0.1661, 0.8339, 0.896], ["Al", "9b", 0.1674, 0.8326, 0.3936]], "relaxed_in": "r²SCAN", "starting_structure": "a guess, made by putting other elements into another crystal's structure, and relaxing or resizing it with learned potentials"}, "values": {"filled_shells": {"Eu 5d": {"electrons_per_atom": 1.9, "centre_eV": -2.28, "lower_mark_eV": -6.2, "upper_mark_eV": -0.3}, "Eu 4f": {"electrons_per_atom": 6.8, "centre_eV": -0.4, "lower_mark_eV": -0.6, "upper_mark_eV": -0.2}, "Gd 5d": {"electrons_per_atom": 2.2, "centre_eV": -1.87, "lower_mark_eV": -5.1, "upper_mark_eV": -0.3}, "Gd 4f": {"electrons_per_atom": 7.0, "centre_eV": -5.35, "lower_mark_eV": -5.4, "upper_mark_eV": -5.3}, "Al 3p": {"electrons_per_atom": 2.1, "centre_eV": -2.85, "lower_mark_eV": -6.8, "upper_mark_eV": -0.6}}, "states_at_the_fermi_level_per_eV_per_atom": 0.59, "mean_states_per_eV_per_atom_in_ranges_from_the_fermi_level": {"−1.5 to 0 eV": 1.6, "−0.3 to 0 eV": 1.53, "0 to 0.3 eV": 0.52, "0 to 1.5 eV": 0.46}, "shares_at_the_fermi_level_percent": {"Eu 4f": 31, "Al 3p": 29, "Eu 5d": 23, "Gd 5d": 9, "the rest": 8}, "states_at_the_fermi_level_per_eV_per_atom_of_its_element": {"Eu 5d": 0.53, "Eu 4f": 0.72, "Gd 5d": 0.62, "Gd 4f": 0.033, "Al 3p": 0.25}}, "ground_state": {"method": "r²SCAN", "program": "our DFT code", "energy_above_hull_meV_per_atom": 6, "magnetic_order": "antiferromagnetic"}, "notes_on_the_results": {"notes": ["Within 1.5 eV of the Fermi level the density of states, per eV and atom and averaged over about 0.1 eV, is highest (5.65) at −0.40 eV. It stays above half of that from −0.53 to −0.23 eV. Within 1.5 eV of the Fermi level it is lowest (0.28) at +0.80 eV."]}, "run_times": {"this_property": ["Our DFT code, r²SCAN single point with density of states (24 atoms, 7×7×7 k-mesh, 14×14×14 k-mesh for the density of states, spin-polarised): 15 min on 16 vCPUs (Intel Xeon)."]}}